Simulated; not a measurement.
{"material": "P6₃/mmc Ti₂GaC(0001) on Pnma NdScO₃(100)", "family": "metals on semiconductors and insulators", "design": {"substrate": "NdScO3", "film": "Ti2GaC", "fit": 1}, "method": "One abrupt interface between two stoichiometric slabs in vacuum, at 0 K, with the film strained to the substrate. Indices are on the axes of each space group's standard setting. Each crystal was relaxed beforehand in r²SCAN+rVV10 in VASP. The learned potential PET-MAD ranked its faces and endings, and with D3 chose the arrangement, and but for magnetic metals and some other magnets set the film's thinning and inner displacements and each slab's far face, which DFT holds as they are. r²SCAN+rVV10 in our DFT code (PAW, 480 eV, dipole correction) relaxed up to 6 Å on each side of the interface, and the same atoms of each slab alone, for up to three pairs of endings. The values are those of the pair with the highest work of separation less the cost of its two cuts, which is the potential's less what the bare slabs gain in DFT. Band edges are those of the unstrained bulk crystals in HSE06, plus any spin–orbit shift from r²SCAN in VASP, lined up by the atoms' potentials in each slab's middle, and followed to the interface along any field there.", "check_against_measurements": {"summary": "The barriers were compared with published measurements on 249 pairs, whatever face was measured and with a pair's two barriers related by its measured gap, and were 0.45 eV off for electrons and 0.53 for holes (root mean square), with the largest misses on wide gaps. Their differences between two substrates under one metal beat predicting none, though for electrons only narrowly without the gaps of over 5 eV, but those between two metals on one substrate didn't: they were 0.44 eV off against 0.38, though 70% of those measured at 0.2 eV or more had the right sign. The works were compared with those of 62 pairs, mostly from liquid drops on ceramics or glass and then raised by 28% (the median by which the solid metals' calculated surface energies exceed their liquids' measured surface tensions), and were 0.76 J/m² too high on average, most of all on nitrides, SiC and diamond, and their differences were worse than predicting none (1.04 against 0.54 J/m²). The dipole is unchecked. Where two metals' barriers were calculated to differ by 0.65 eV or more, the measured difference was typically a third of that, so a ranking of metals is the calculation's, and may not hold in real contacts. The 25 electron barriers that were calculated at 0.6 eV or less, with 1.5 eV or more for holes, were 0.5 eV too low on average. About a fifth of the library was added after this comparison: most of its magnets, ordered alloys and semimetals, every crystal of over 24 atoms, and those with Pr, Nd or a noble gas. Eleven electron barriers with those metals, seven of them Cr's, were then 0.77 eV off, or 0.43 without Cr on BN, which was 2.2 eV too low. Three more were stopped unfinished.", "properties": {"electron barrier": {"bar": "missed, with an error in a change of substrate of 0.63 eV, against a bar of 0.40 and 1.31 for predicting no change", "least_change_taken_as_resolved": "0.65 eV"}, "hole barrier": {"bar": "missed, with an error in a change of substrate of 0.80 eV, against a bar of 0.40 and 1.71 for predicting no change", "least_change_taken_as_resolved": "0.8 eV"}}, "failed": {"a barrier's change between two metals on one substrate": "an error of 0.44 eV, against a bar of 0.40 and 0.38 for predicting no change", "work of separation": "an error in a change of 1.04 J/m², against a bar of 0.45 and 0.54 for predicting no change"}}, "known_limit": "Against measurements of liquid metals on crystals with a gap, this method's works of separation did worse than predicting no change. They are those of ideal, clean faces, and can be many times the measured ones, above all on diamond, SiC and nitrides.", "warnings": ["The 4f electrons of Nd are held in the core, as for a trivalent atom, by pslibrary's PAW files with an added f projector that was set by agreement with VASP.", "In real NdScO₃, 4f levels can lie inside this gap, which may then be narrower by half an eV or more, and neither code has them.", "Nothing tests how far the two crystals would react in time, or whether this interface could be grown. Other faces, endings or oxygen contents can give very different values."], "caution": "Some of these results are doubtful; see the notes after them.", "substrate": {"formula": "NdScO3", "space_group": "Pnma", "lattice_lengths_A": [5.796, 8.004, 5.571], "face": "(100)", "cells_in_the_ending": 1, "outer_planes_before_relaxing": "O₂, NdO at 0.9 Å, Sc₂O at 1.2 Å, Nd at 1.5 Å", "on_the_relaxed_bare_face": "each element's outermost atom lies at a depth of 0.0 Å for O, 0.7 Å for Nd and 0.9 Å for Sc", "hse06_gap_eV": 6.12, "r2scan_rvv10_gap_without_spin_orbit_coupling_eV": 4.91, "spin_orbit_coupling_included": true, "bare_ionisation_energy_eV": 7.09, "bare_electron_affinity_eV": 0.97}, "film": {"formula": "Ti2GaC", "space_group": "P6_3/mmc", "lattice_lengths_A": [3.064, 3.064, 13.316], "face": "(0001)", "cells_in_the_ending": 1, "outer_planes_before_relaxing": "Ti, C at 1.1 Å, Ti at 2.3 Å", "on_the_relaxed_bare_face": "each element's outermost atom lies at a depth of 0.0 Å for Ti, 1.1 Å for C and 4.5 Å for Ga", "note": "The lattice lengths are the unstrained crystal's, and the bare levels the strained film's.", "bare_work_function_eV": 4.82}, "fit": "11 cells of Ti₂GaC(0001) on 2 of NdScO₃(100), with [5-4-10] along [010], in 89.2 Å² and 228 atoms; the film is strained by +2.7% and −2.9% in the plane and +0.3% along its normal", "values": {"electron_barrier_eV": 1.3, "hole_barrier_eV": 4.82, "work_of_separation_J_per_m2": 2.45, "shortest_distance_across_A": 1.95, "interface_dipole_eV": 2.56}, "standard_errors": {}, "definitions": {"electron_barrier_eV": "The substrate's conduction edge less the Fermi level.", "hole_barrier_eV": "The Fermi level less the substrate's valence edge.", "work_of_separation_J_per_m2": "The energy to part the interface into two relaxed slabs, with the film still strained.", "shortest_distance_across_A": "The shortest distance between an atom of the substrate and one of the film.", "interface_dipole_eV": "How far joining raises the film's levels against the substrate's, from where a common vacuum level puts them."}, "search": ["the learned potential PET-MAD, with D3's dispersion, relaxed 32 placings of 2 pairs of endings, and has a work of separation of 2.66 J/m² for this one", "NdScO₃ ends, before relaxing and in one cell of its face, in O₂, NdO at 0.9 Å, Sc₂O at 1.2 Å, Nd at 1.5 Å", "Ti₂GaC ends, before relaxing and in one cell of its face, in Ti, C at 1.1 Å, Ti at 2.3 Å", "the potential has no spin, and was given La in place of Nd"], "other_endings": ["in the same DFT with Ti₂GaC ending in Ga, Ti at 2.2 Å, which ranks 1.16 J/m² behind: electron barrier 2.39 eV, hole barrier 3.73 eV, dipole +1.20 eV and work of separation 1.30 J/m², with a bare work function of 4.56 eV for Ti₂GaC and Ga–O nearest across (its joined cell's furthest atom, of Ga, moved 0.88 Å)"], "bonding": "shortest distance across 1.95 Å (Ti–O, the film's atom first); contacts within 1.17 times their covalent radii and 0.7 Å of both atoms' shortest: Ti–O 14.6 per nm² at 1.95–2.43 Å, Ti–Sc 3.4 per nm² at 2.80–3.79 Å, Ti–Nd 2.2 per nm² at 3.11–3.40 Å", "structure": {"cell_A": [[0.0, 8.004, 0.0], [-11.143, 0.0, 0.0], [0.0, 0.0, 46.08]], "symbols": "O O Nd O Sc Sc O Nd O O O O Nd O Sc Sc O Nd O O O O Nd O Sc Sc O Nd O O O O Nd O Sc Sc O Nd O O O O Nd O Sc Sc O Nd O O O O Nd O Sc Sc O Nd O O O O Nd O Sc Sc O Nd O O O O Nd O Sc Sc O Nd O O O O Nd O Sc Sc O Nd O O O O Nd O Sc Sc O Nd O O O O Nd O Sc Sc O Nd O O O O Nd O Sc Sc O Nd O O O O Nd O Sc Sc O Nd O O O O Nd O Sc Sc O Nd O O Ga Ti C Ti Ga Ti C Ti Ga Ti C Ti Ga Ti C Ti Ga Ti C Ti Ga Ti C Ti Ga Ti C Ti Ga Ti C Ti Ga Ti C Ti Ga Ti C Ti Ga Ti C Ti Ga Ti C Ti Ga Ti C Ti Ga Ti C Ti Ga Ti C Ti Ga Ti C Ti Ga Ti C Ti Ga Ti C Ti Ga Ti C Ti Ga Ti C Ti Ga Ti C Ti Ga Ti C Ti", "substrate_atoms": 140, "positions_from_the_learned_potential_A": [[-1.95, 3.89, 6.94], [-1.95, 0.12, 6.94], [-2.71, 6.01, 7.62], [-5.09, 2.0, 7.55], [-5.74, 0.1, 7.88], [-5.74, 3.91, 7.88], [-0.36, 6.0, 7.9], [-2.82, 2.01, 8.01], [-3.96, 4.39, 9.01], [-3.96, 7.61, 9.01], [-1.1, 3.61, 9.62], [-1.1, 0.39, 9.62], [-5.48, 6.0, 10.41], [-3.35, 2.0, 10.52], [-2.82, 0.02, 10.73], [-2.82, 3.99, 10.73], [-2.25, 6.0, 10.86], [-0.08, 2.0, 11.07], [-4.47, 4.46, 11.92], [-4.47, 7.55, 11.92], [-1.69, 3.54, 12.51], [-1.69, 0.46, 12.51], [-2.87, 6.0, 13.34], [-4.96, 2.0, 13.44], [-5.57, 0.0, 13.67], [-5.57, 4.0, 13.67], [-0.61, 6.0, 13.9], [-2.7, 2.0, 14.0], [-3.89, 4.46, 14.82], [-3.89, 7.55, 14.82], [-1.1, 3.54, 15.41], [-1.1, 0.46, 15.41], [-5.49, 6.0, 16.24], [-3.39, 2.0, 16.33], [-2.79, 0.0, 16.57], [-2.79, 4.0, 16.57], [-2.18, 6.0, 16.8], [-0.08, 2.0, 16.89], [-4.47, 4.46, 17.72], [-4.47, 7.55, 17.72], [-1.69, 3.54, 18.31], [-1.69, 0.46, 18.31], [-2.87, 6.0, 19.14], [-4.96, 2.0, 19.23], [-5.57, 0.0, 19.46], [-5.57, 4.0, 19.46], [-0.61, 6.0, 19.7], [-2.7, 2.0, 19.79], [-3.89, 4.46, 20.62], [-3.89, 7.55, 20.62], [-1.1, 3.6, 21.21], [-1.09, 0.4, 21.22], [-5.51, 6.0, 22.07], [-3.23, 2.0, 22.34], [-2.77, 7.94, 22.35], [-2.76, 4.06, 22.35], [-2.21, 6.0, 22.62], [-0.05, 2.03, 22.59], [-4.38, 4.42, 23.62], [-4.46, 7.61, 23.51], [-1.58, 3.69, 24.13], [-1.61, 0.26, 24.12], [-2.89, 5.97, 25.03], [-5.35, 1.99, 24.93], [-5.61, 7.94, 25.39], [-5.58, 4.02, 25.33], [-0.99, 5.42, 26.64], [-2.99, 1.96, 25.14], [-3.78, 3.95, 26.47], [-3.71, 7.84, 26.11], [-7.52, 3.89, 6.94], [-7.52, 0.12, 6.94], [-8.28, 6.01, 7.62], [-10.66, 2.0, 7.55], [-0.17, 0.1, 7.88], [-0.17, 3.91, 7.88], [-5.93, 6.0, 7.9], [-8.39, 2.01, 8.01], [-9.53, 4.39, 9.01], [-9.53, 7.61, 9.01], [-6.67, 3.61, 9.62], [-6.67, 0.39, 9.62], [-11.05, 6.0, 10.41], [-8.92, 2.0, 10.52], [-8.4, 0.02, 10.73], [-8.4, 3.99, 10.73], [-7.83, 6.0, 10.86], [-5.65, 2.0, 11.07], [-10.04, 4.46, 11.92], [-10.04, 7.55, 11.92], [-7.26, 3.54, 12.51], [-7.26, 0.46, 12.51], [-8.44, 6.0, 13.34], [-10.54, 2.0, 13.44], [0.0, 0.0, 13.67], [0.0, 4.0, 13.67], [-6.18, 6.0, 13.9], [-8.27, 2.0, 14.0], [-9.46, 4.46, 14.82], [-9.46, 7.55, 14.82], [-6.67, 3.54, 15.41], [-6.67, 0.46, 15.41], [-11.06, 6.0, 16.24], [-8.96, 2.0, 16.33], [-8.36, 0.0, 16.57], [-8.36, 4.0, 16.57], [-7.75, 6.0, 16.8], [-5.66, 2.0, 16.89], [-10.04, 4.46, 17.72], [-10.04, 7.55, 17.72], [-7.26, 3.54, 18.31], [-7.26, 0.46, 18.31], [-8.44, 6.0, 19.14], [-10.54, 2.0, 19.23], [0.0, 0.0, 19.46], [0.0, 4.0, 19.46], [-6.18, 6.0, 19.7], [-8.27, 2.0, 19.79], [-9.46, 4.46, 20.62], [-9.46, 7.55, 20.62], [-6.67, 3.58, 21.22], [-6.68, 0.39, 21.22], [-11.06, 6.02, 22.09], [-8.81, 2.01, 22.33], [-8.37, 7.95, 22.36], [-8.36, 4.06, 22.34], [-7.83, 6.01, 22.52], [-5.6, 1.96, 22.57], [-10.0, 4.52, 23.69], [-10.0, 7.53, 23.69], [-7.23, 3.87, 24.12], [-7.27, 0.14, 24.15], [-8.37, 5.99, 24.99], [-10.5, 2.05, 24.86], [-0.02, 0.25, 25.35], [-0.02, 3.92, 25.4], [-5.86, 5.95, 25.81], [-8.2, 2.02, 25.18], [-9.35, 4.54, 26.7], [-9.96, 7.5, 26.77], [-9.16, 4.67, 39.14], [-7.82, 3.48, 37.01], [-9.51, 3.0, 35.85], [-9.17, 4.7, 34.71], [-7.84, 3.51, 32.55], [-9.16, 4.69, 30.42], [-9.51, 2.97, 29.26], [-7.91, 3.55, 28.06], [-7.13, 6.85, 39.14], [-5.79, 5.66, 37.01], [-7.48, 5.18, 35.85], [-7.14, 6.88, 34.71], [-5.81, 5.69, 32.55], [-7.13, 6.89, 30.39], [-7.49, 5.2, 29.22], [-5.89, 5.75, 27.96], [-8.15, 1.76, 39.14], [-6.8, 0.57, 37.01], [-8.49, 0.09, 35.85], [-8.16, 1.79, 34.71], [-6.82, 0.6, 32.55], [-8.16, 1.82, 30.4], [-8.5, 0.07, 29.31], [-6.84, 0.63, 28.21], [-4.09, 6.12, 39.14], [-2.75, 4.93, 37.01], [-4.44, 4.45, 35.85], [-4.1, 6.16, 34.71], [-2.77, 4.97, 32.55], [-4.11, 6.16, 30.33], [-4.46, 4.49, 29.21], [-2.66, 4.83, 28.07], [-5.11, 1.03, 39.14], [-3.76, 7.84, 37.01], [-5.45, 7.36, 35.85], [-5.12, 1.06, 34.71], [-3.78, 7.88, 32.55], [-5.1, 1.09, 30.36], [-5.46, 7.39, 29.21], [-3.75, 7.88, 28.04], [-6.12, 3.94, 39.14], [-4.78, 2.75, 37.01], [-6.47, 2.27, 35.85], [-6.13, 3.97, 34.71], [-4.8, 2.78, 32.55], [-6.13, 4.01, 30.35], [-6.47, 2.32, 29.24], [-4.78, 2.85, 28.07], [-1.06, 5.4, 39.14], [-10.85, 4.21, 37.01], [-1.4, 3.73, 35.85], [-1.07, 5.43, 34.71], [-10.87, 4.24, 32.55], [-1.09, 5.42, 30.41], [-1.38, 3.69, 29.26], [-10.82, 4.22, 28.16], [-2.07, 0.3, 39.14], [-0.72, 7.12, 37.01], [-2.42, 6.64, 35.85], [-2.08, 0.34, 34.71], [-0.74, 7.15, 32.55], [-2.09, 0.31, 30.37], [-2.42, 6.6, 29.17], [-0.66, 7.0, 28.09], [-3.08, 3.21, 39.14], [-1.74, 2.02, 37.01], [-3.43, 1.54, 35.85], [-3.09, 3.25, 34.71], [-1.76, 2.06, 32.55], [-3.09, 3.24, 30.37], [-3.4, 1.57, 29.16], [-1.59, 1.94, 28.17], [-10.17, 7.58, 39.14], [-8.83, 6.39, 37.01], [-10.52, 5.91, 35.85], [-10.18, 7.61, 34.71], [-8.85, 6.42, 32.55], [-10.19, 7.59, 30.45], [-10.52, 5.89, 29.32], [-8.91, 6.39, 28.14], [-0.04, 2.49, 39.14], [-9.84, 1.3, 37.01], [-0.39, 0.82, 35.85], [-0.05, 2.52, 34.71], [-9.86, 1.33, 32.55], [-0.04, 2.5, 30.42], [-0.36, 0.75, 29.3], [-9.85, 1.17, 28.16]], "relaxed_positions_A": [[-1.95, 3.89, 6.94], [-1.95, 0.12, 6.94], [-2.71, 6.01, 7.62], [-5.09, 2.0, 7.55], [-5.74, 0.1, 7.88], [-5.74, 3.91, 7.88], [-0.36, 6.0, 7.9], [-2.82, 2.01, 8.01], [-3.96, 4.39, 9.01], [-3.96, 7.61, 9.01], [-1.1, 3.61, 9.62], [-1.1, 0.39, 9.62], [-5.48, 6.0, 10.41], [-3.35, 2.0, 10.52], [-2.82, 0.02, 10.73], [-2.82, 3.99, 10.73], [-2.25, 6.0, 10.86], [-0.08, 2.0, 11.07], [-4.47, 4.46, 11.92], [-4.47, 7.55, 11.92], [-1.69, 3.54, 12.51], [-1.69, 0.46, 12.51], [-2.87, 6.0, 13.34], [-4.96, 2.0, 13.44], [-5.57, 0.0, 13.67], [-5.57, 4.0, 13.67], [-0.61, 6.0, 13.9], [-2.7, 2.0, 14.0], [-3.89, 4.46, 14.82], [-3.89, 7.55, 14.82], [-1.1, 3.54, 15.41], [-1.1, 0.46, 15.41], [-5.49, 6.0, 16.24], [-3.39, 2.0, 16.33], [-2.79, 0.0, 16.57], [-2.79, 4.0, 16.57], [-2.18, 6.0, 16.8], [-0.08, 2.0, 16.89], [-4.47, 4.46, 17.72], [-4.47, 7.55, 17.72], [-1.69, 3.54, 18.31], [-1.69, 0.46, 18.31], [-2.87, 6.0, 19.14], [-4.96, 2.0, 19.23], [-5.57, 0.0, 19.46], [-5.57, 4.0, 19.46], [-0.61, 6.0, 19.7], [-2.7, 2.0, 19.79], [-3.89, 4.46, 20.62], [-3.89, 7.55, 20.62], [-1.1, 3.58, 21.18], [-1.1, 0.46, 21.17], [-5.49, 6.01, 22.03], [-3.3, 2.01, 22.15], [-2.75, 7.96, 22.36], [-2.75, 4.03, 22.36], [-2.11, 6.0, 22.65], [-0.09, 2.04, 22.63], [-4.41, 4.47, 23.52], [-4.48, 7.58, 23.43], [-1.59, 3.59, 24.1], [-1.58, 0.47, 24.01], [-2.9, 5.89, 24.96], [-5.25, 1.98, 24.83], [-5.57, 7.93, 25.34], [-5.54, 4.01, 25.26], [-1.09, 5.45, 26.56], [-2.92, 1.93, 25.34], [-3.77, 4.07, 26.37], [-3.71, 7.69, 26.06], [-7.52, 3.89, 6.94], [-7.52, 0.12, 6.94], [-8.28, 6.01, 7.62], [-10.66, 2.0, 7.55], [-0.17, 0.1, 7.88], [-0.17, 3.91, 7.88], [-5.93, 6.0, 7.9], [-8.39, 2.01, 8.01], [-9.53, 4.39, 9.01], [-9.53, 7.61, 9.01], [-6.67, 3.61, 9.62], [-6.67, 0.39, 9.62], [-11.05, 6.0, 10.41], [-8.92, 2.0, 10.52], [-8.4, 0.02, 10.73], [-8.4, 3.99, 10.73], [-7.83, 6.0, 10.86], [-5.65, 2.0, 11.07], [-10.04, 4.46, 11.92], [-10.04, 7.55, 11.92], [-7.26, 3.54, 12.51], [-7.26, 0.46, 12.51], [-8.44, 6.0, 13.34], [-10.54, 2.0, 13.44], [0.0, 0.0, 13.67], [0.0, 4.0, 13.67], [-6.18, 6.0, 13.9], [-8.27, 2.0, 14.0], [-9.46, 4.46, 14.82], [-9.46, 7.55, 14.82], [-6.67, 3.54, 15.41], [-6.67, 0.46, 15.41], [-11.06, 6.0, 16.24], [-8.96, 2.0, 16.33], [-8.36, 0.0, 16.57], [-8.36, 4.0, 16.57], [-7.75, 6.0, 16.8], [-5.66, 2.0, 16.89], [-10.04, 4.46, 17.72], [-10.04, 7.55, 17.72], [-7.26, 3.54, 18.31], [-7.26, 0.46, 18.31], [-8.44, 6.0, 19.14], [-10.54, 2.0, 19.23], [0.0, 0.0, 19.46], [0.0, 4.0, 19.46], [-6.18, 6.0, 19.7], [-8.27, 2.0, 19.79], [-9.46, 4.46, 20.62], [-9.46, 7.55, 20.62], [-6.68, 3.53, 21.2], [-6.7, 0.43, 21.18], [-11.01, 6.01, 22.04], [-8.91, 2.0, 22.18], [-8.36, 7.97, 22.37], [-8.35, 4.03, 22.36], [-7.77, 6.0, 22.49], [-5.56, 1.94, 22.56], [-10.03, 4.52, 23.6], [-10.02, 7.48, 23.63], [-7.27, 3.85, 24.13], [-7.28, 0.18, 24.12], [-8.31, 5.98, 24.97], [-10.4, 2.05, 24.85], [0.01, 0.25, 25.26], [0.02, 3.93, 25.34], [-5.91, 5.94, 25.71], [-8.12, 2.0, 25.26], [-9.43, 4.57, 26.62], [-10.05, 7.53, 26.76], [-9.21, 4.7, 39.12], [-7.86, 3.51, 36.99], [-9.55, 3.03, 35.84], [-9.22, 4.73, 34.69], [-7.88, 3.54, 32.54], [-9.2, 4.72, 30.38], [-9.56, 3.01, 29.23], [-7.95, 3.54, 28.05], [-7.18, 6.89, 39.12], [-5.84, 5.69, 36.99], [-7.53, 5.21, 35.84], [-7.19, 6.92, 34.69], [-5.86, 5.73, 32.54], [-7.18, 6.91, 30.34], [-7.54, 5.22, 29.17], [-5.96, 5.77, 27.9], [-8.19, 1.79, 39.12], [-6.85, 0.6, 36.99], [-8.54, 0.12, 35.84], [-8.2, 1.82, 34.69], [-6.87, 0.63, 32.54], [-8.21, 1.84, 30.38], [-8.55, 0.11, 29.27], [-6.9, 0.66, 28.13], [-4.14, 6.16, 39.12], [-2.8, 4.97, 36.99], [-4.49, 4.49, 35.84], [-4.15, 6.19, 34.69], [-2.82, 5.0, 32.54], [-4.16, 6.19, 30.24], [-4.5, 4.5, 29.14], [-2.68, 4.83, 28.01], [-5.15, 1.06, 39.12], [-3.81, 7.88, 36.99], [-5.5, 7.4, 35.84], [-5.16, 1.1, 34.69], [-3.83, 7.91, 32.54], [-5.16, 1.09, 30.33], [-5.51, 7.4, 29.13], [-3.78, 7.95, 27.99], [-6.17, 3.98, 39.12], [-4.82, 2.78, 36.99], [-6.51, 2.3, 35.84], [-6.18, 4.01, 34.69], [-4.84, 2.82, 32.54], [-6.17, 4.04, 30.3], [-6.53, 2.34, 29.22], [-4.83, 2.81, 28.04], [-1.1, 5.43, 39.12], [-10.9, 4.24, 36.99], [-1.45, 3.76, 35.84], [-1.11, 5.46, 34.69], [-10.92, 4.27, 32.54], [-1.13, 5.45, 30.37], [-1.44, 3.73, 29.26], [-10.88, 4.23, 28.12], [-2.12, 0.34, 39.12], [-0.77, 7.15, 36.99], [-2.46, 6.67, 35.84], [-2.13, 0.37, 34.69], [-0.79, 7.18, 32.54], [-2.13, 0.31, 30.35], [-2.46, 6.63, 29.1], [-0.7, 7.06, 28.04], [-3.13, 3.25, 39.12], [-1.78, 2.06, 36.99], [-3.48, 1.58, 35.84], [-3.14, 3.28, 34.69], [-1.8, 2.09, 32.54], [-3.15, 3.27, 30.36], [-3.46, 1.59, 29.23], [-1.68, 1.97, 28.18], [-10.22, 7.61, 39.12], [-8.88, 6.42, 36.99], [-10.57, 5.94, 35.84], [-10.23, 7.64, 34.69], [-8.9, 6.45, 32.54], [-10.23, 7.61, 30.42], [-10.57, 5.91, 29.25], [-8.94, 6.44, 28.1], [-0.09, 2.52, 39.12], [-9.89, 1.33, 36.99], [-0.44, 0.85, 35.84], [-0.1, 2.55, 34.69], [-9.91, 1.36, 32.54], [-0.08, 2.53, 30.4], [-0.41, 0.78, 29.27], [-9.89, 1.22, 28.11]], "largest_force_eV_per_A": 0.045}, "notes_on_the_results": {"warnings": ["The joined cell has rearranged, moving an atom of O in NdScO₃ by 1.3 Å, and another search could end elsewhere.", "The crystals have begun to react or mix, and the values include that. These atoms have lost at least half of their shortest bonds to their own crystal, and are bonded to the other: 1 O of NdScO₃ (from Nd to Ti)."]}, "run_times": ["structure search with the learned potential PET-MAD and D3 (228 atoms): 640 s on 16 vCPUs (AMD EPYC).", "r²SCAN+rVV10 potentials and edges of a bulk crystal in our DFT code (20 atoms): 8 s on 16 vCPUs (AMD EPYC).", "HSE06 band edges of a bulk crystal in our DFT code (20 atoms): 75 s on 60 vCPUs (AMD EPYC).", "r²SCAN+rVV10 relaxation of a slab in our DFT code, 5 runs (88 to 228 atoms): 28 to 959 s each on 16 vCPUs (AMD EPYC, Intel Xeon).", "r²SCAN+rVV10 single point of a slab in our DFT code, 2 runs (228 atoms): 325 to 503 s each on 60 vCPUs (AMD EPYC, Intel Xeon).", "r²SCAN+rVV10 single point of a slab in our DFT code, 3 runs (88 to 140 atoms): 40 to 229 s each on 16 vCPUs (AMD EPYC)."]}